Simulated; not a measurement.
{"material": "Pm-3m Pd₃Sn(100) on C2/m Al₂O₃(100)", "family": "metals on semiconductors and insulators", "design": {"substrate": "Al2O3 C2/m", "film": "Pd3Sn", "fit": 1}, "method": "One abrupt interface between two stoichiometric slabs in vacuum, at 0 K, with the film strained to the substrate. Indices are on the axes of each space group's standard setting. Each crystal was relaxed beforehand in r²SCAN+rVV10 in VASP. The learned potential PET-MAD ranked its faces and endings, and with D3 chose the arrangement, and but for magnetic metals and some other magnets set the film's thinning and inner displacements and each slab's far face, which DFT holds as they are. r²SCAN+rVV10 in our DFT code (PAW, 480 eV, dipole correction) relaxed up to 6 Å on each side of the interface, and the same atoms of each slab alone, for up to three pairs of endings. The values are those of the pair with the highest work of separation less the cost of its two cuts, which is the potential's less what the bare slabs gain in DFT. Band edges are those of the unstrained bulk crystals in HSE06, plus any spin–orbit shift from r²SCAN in VASP, lined up by the atoms' potentials in each slab's middle, and followed to the interface along any field there.", "check_against_measurements": {"summary": "The barriers were compared with published measurements on 249 pairs, whatever face was measured and with a pair's two barriers related by its measured gap, and were 0.45 eV off for electrons and 0.53 for holes (root mean square), with the largest misses on wide gaps. Their differences between two substrates under one metal beat predicting none, though for electrons only narrowly without the gaps of over 5 eV, but those between two metals on one substrate didn't: they were 0.44 eV off against 0.38, though 70% of those measured at 0.2 eV or more had the right sign. The works were compared with those of 62 pairs, mostly from liquid drops on ceramics or glass and then raised by 28% (the median by which the solid metals' calculated surface energies exceed their liquids' measured surface tensions), and were 0.76 J/m² too high on average, most of all on nitrides, SiC and diamond, and their differences were worse than predicting none (1.04 against 0.54 J/m²). The dipole is unchecked. Where two metals' barriers were calculated to differ by 0.65 eV or more, the measured difference was typically a third of that, so a ranking of metals is the calculation's, and may not hold in real contacts. The 25 electron barriers that were calculated at 0.6 eV or less, with 1.5 eV or more for holes, were 0.5 eV too low on average. About a fifth of the library was added after this comparison: most of its magnets, ordered alloys and semimetals, every crystal of over 24 atoms, and those with Pr, Nd or a noble gas. Eleven electron barriers with those metals, seven of them Cr's, were then 0.77 eV off, or 0.43 without Cr on BN, which was 2.2 eV too low. Three more were stopped unfinished.", "properties": {"electron barrier": {"bar": "missed, with an error in a change of substrate of 0.63 eV, against a bar of 0.40 and 1.31 for predicting no change", "least_change_taken_as_resolved": "0.65 eV"}, "hole barrier": {"bar": "missed, with an error in a change of substrate of 0.80 eV, against a bar of 0.40 and 1.71 for predicting no change", "least_change_taken_as_resolved": "0.8 eV"}}, "failed": {"a barrier's change between two metals on one substrate": "an error of 0.44 eV, against a bar of 0.40 and 0.38 for predicting no change", "work of separation": "an error in a change of 1.04 J/m², against a bar of 0.45 and 0.54 for predicting no change"}}, "known_limit": "Against measurements of liquid metals on crystals with a gap, this method's works of separation did worse than predicting no change. They are those of ideal, clean faces, and can be many times the measured ones, above all on diamond, SiC and nitrides. Our DFT code often warns that a k-mesh, which is shifted off Γ, lacks the crystal's symmetry. For 107 bulk crystals with that warning, the HSE06 gaps were within 0.1 eV of VASP's. Its effect on the slabs is untested.", "warnings": ["Nothing tests how far the two crystals would react in time, or whether this interface could be grown. Other faces, endings or oxygen contents can give very different values."], "substrate": {"formula": "Al2O3", "space_group": "C2/m", "lattice_lengths_A": [11.754, 2.903, 5.61], "face": "(100)", "cells_in_the_ending": 1, "outer_planes_before_relaxing": "AlO₂, Al at 0.9 Å, O₂ at 2.0 Å", "on_the_relaxed_bare_face": "each element's outermost atom lies at a depth of 0.0 Å for O and 0.3 Å for Al", "hse06_gap_eV": 6.64, "r2scan_rvv10_gap_without_spin_orbit_coupling_eV": 5.57, "spin_orbit_coupling_included": false, "bare_ionisation_energy_eV": 7.94, "bare_electron_affinity_eV": 1.3}, "film": {"formula": "Pd3Sn", "space_group": "Pm-3m", "lattice_lengths_A": [3.993, 3.993, 3.993], "face": "(100)", "cells_in_the_ending": 1, "outer_planes_before_relaxing": "Pd₂, PdSn at 2.0 Å", "on_the_relaxed_bare_face": "each element's outermost atom lies at a depth of 0.0 Å for Pd and 1.8 Å for Sn", "note": "The lattice lengths are the unstrained crystal's, and the bare levels the strained film's.", "bare_work_function_eV": 5.03}, "fit": "2 cells of Pd₃Sn(100) on 2 of Al₂O₃(100), with [01-1] along [001], in 32.6 Å² and 104 atoms; the film is strained by +2.8% and −0.7% in the plane and −1.2% along its normal", "values": {"electron_barrier_eV": 2.56, "hole_barrier_eV": 4.08, "work_of_separation_J_per_m2": 0.9, "shortest_distance_across_A": 2.45, "interface_dipole_eV": 1.17}, "standard_errors": {}, "definitions": {"electron_barrier_eV": "The substrate's conduction edge less the Fermi level.", "hole_barrier_eV": "The Fermi level less the substrate's valence edge.", "work_of_separation_J_per_m2": "The energy to part the interface into two relaxed slabs, with the film still strained.", "shortest_distance_across_A": "The shortest distance between an atom of the substrate and one of the film.", "interface_dipole_eV": "How far joining raises the film's levels against the substrate's, from where a common vacuum level puts them."}, "search": ["the learned potential PET-MAD, with D3's dispersion, relaxed 32 placings of 2 pairs of endings, and has a work of separation of 1.08 J/m² for this one", "Al₂O₃ ends, before relaxing and in one cell of its face, in AlO₂, Al at 0.9 Å, O₂ at 2.0 Å", "Pd₃Sn ends, before relaxing and in one cell of its face, in Pd₂, PdSn at 2.0 Å"], "other_endings": ["in the same DFT with Pd₃Sn ending in PdSn, Pd₂ at 2.0 Å, which ranks 0.33 J/m² behind: electron barrier 1.88 eV, hole barrier 4.76 eV, dipole +0.99 eV and work of separation 0.54 J/m², with a bare work function of 4.17 eV for Pd₃Sn and Pd–O nearest across (its joined cell's furthest atom, of Sn, moved 0.18 Å)"], "bonding": "shortest distance across 2.45 Å (Pd–O, the film's atom first); contacts within 1.17 times their covalent radii and 0.7 Å of both atoms' shortest: Pd–Al 6.1 per nm² at 2.93–2.95 Å", "structure": {"cell_A": [[0.0, 5.61, 0.0], [-5.806, 0.0, 0.0], [0.0, 0.0, 46.08]], "symbols": "O O Al Al O O Al Al O O O O Al Al O O Al Al O O O O Al Al O O Al Al O O O O Al Al O O Al Al O O O O Al Al O O Al Al O O O O Al Al O O Al Al O O O O Al Al O O Al Al O O O O Al Al O O Al Al O O Pd Sn Pd Pd Pd Sn Pd Pd Pd Sn Pd Pd Pd Sn Pd Pd Pd Sn Pd Pd Pd Sn Pd Pd", "substrate_atoms": 80, "positions_from_the_learned_potential_A": [[-1.45, 1.14, 6.53], [-1.45, 4.31, 6.55], [-2.9, 5.53, 6.79], [-1.45, 2.72, 7.37], [-2.9, 2.7, 8.38], [-2.9, 5.56, 8.61], [-1.45, 5.52, 9.57], [-2.9, 2.8, 10.27], [-1.45, 3.97, 10.36], [-1.45, 1.45, 10.46], [-2.9, 2.64, 12.21], [-0.0, 0.11, 12.34], [-1.45, 1.28, 12.38], [-2.9, 4.16, 13.15], [-1.45, 4.11, 14.13], [-1.45, 1.41, 14.24], [-2.9, 1.36, 15.22], [-1.45, 4.23, 15.99], [-2.9, 5.41, 16.03], [-0.0, 2.88, 16.16], [-1.45, 4.06, 17.91], [-1.45, 1.53, 18.04], [-2.9, 2.71, 18.08], [-1.45, 5.59, 18.85], [-2.9, 5.54, 19.83], [-2.9, 2.83, 19.94], [-1.45, 2.78, 20.92], [-2.9, 0.05, 21.69], [-1.45, 1.23, 21.73], [-1.45, 4.31, 21.86], [-2.9, 5.48, 23.63], [-5.81, 2.97, 23.74], [-1.45, 4.14, 23.77], [-2.9, 1.41, 24.53], [-1.45, 1.37, 25.52], [-1.45, 4.23, 25.67], [-0.0, 4.21, 26.65], [-1.45, 1.4, 27.36], [-0.0, 2.64, 27.47], [-5.81, 0.16, 27.52], [-4.35, 1.14, 6.53], [-4.35, 4.31, 6.55], [-5.81, 5.53, 6.79], [-4.35, 2.72, 7.37], [-5.81, 2.7, 8.38], [-5.8, 5.56, 8.61], [-4.35, 5.52, 9.57], [-5.8, 2.8, 10.27], [-4.35, 3.97, 10.36], [-4.35, 1.45, 10.46], [-5.81, 2.64, 12.21], [-2.9, 0.11, 12.34], [-4.35, 1.28, 12.38], [0.0, 4.16, 13.15], [-4.35, 4.11, 14.13], [-4.35, 1.41, 14.24], [0.0, 1.36, 15.22], [-4.35, 4.23, 15.99], [0.0, 5.41, 16.03], [-2.9, 2.88, 16.16], [-4.35, 4.06, 17.91], [-4.35, 1.53, 18.04], [0.0, 2.71, 18.08], [-4.35, 5.59, 18.85], [0.0, 5.54, 19.83], [0.0, 2.83, 19.94], [-4.35, 2.78, 20.92], [0.0, 0.05, 21.69], [-4.35, 1.23, 21.73], [-4.35, 4.31, 21.86], [-0.0, 5.48, 23.63], [-2.9, 2.97, 23.74], [-4.35, 4.14, 23.77], [-0.0, 1.41, 24.53], [-4.35, 1.37, 25.51], [-4.35, 4.24, 25.67], [-2.9, 4.21, 26.65], [-4.35, 1.4, 27.34], [-2.91, 2.64, 27.48], [-2.91, 0.16, 27.51], [-1.03, 1.22, 39.55], [-3.93, 1.22, 39.52], [-2.48, 2.62, 37.62], [-2.48, 5.43, 37.62], [-1.03, 1.22, 35.66], [-3.93, 1.21, 35.62], [-2.49, 2.61, 33.7], [-2.48, 5.42, 33.7], [-1.01, 1.22, 31.77], [-3.9, 1.2, 31.68], [-2.39, 2.58, 29.82], [-2.44, 5.4, 29.85], [-3.93, 4.02, 39.55], [-1.03, 4.02, 39.52], [-5.38, 5.43, 37.62], [-5.38, 2.62, 37.62], [-3.94, 4.02, 35.66], [-1.03, 4.02, 35.62], [-5.38, 5.43, 33.7], [-5.39, 2.62, 33.71], [-3.94, 4.01, 31.77], [-1.02, 4.02, 31.68], [-5.34, 5.36, 29.83], [-5.29, 2.56, 29.82]], "relaxed_positions_A": [[-1.45, 1.14, 6.53], [-1.45, 4.31, 6.55], [-2.9, 5.53, 6.79], [-1.45, 2.72, 7.37], [-2.9, 2.7, 8.38], [-2.9, 5.56, 8.61], [-1.45, 5.52, 9.57], [-2.9, 2.8, 10.27], [-1.45, 3.97, 10.36], [-1.45, 1.45, 10.46], [-2.9, 2.64, 12.21], [0.0, 0.11, 12.34], [-1.45, 1.28, 12.38], [-2.9, 4.16, 13.15], [-1.45, 4.11, 14.13], [-1.45, 1.41, 14.24], [-2.9, 1.36, 15.22], [-1.45, 4.23, 15.99], [-2.9, 5.41, 16.03], [0.0, 2.88, 16.16], [-1.45, 4.06, 17.91], [-1.45, 1.53, 18.04], [-2.9, 2.71, 18.08], [-1.45, 5.59, 18.85], [-2.9, 5.54, 19.83], [-2.9, 2.83, 19.94], [-1.45, 2.78, 20.92], [-2.9, 0.05, 21.69], [-1.45, 1.23, 21.73], [-1.45, 4.31, 21.86], [-2.9, 5.48, 23.62], [-5.81, 2.96, 23.74], [-1.45, 4.13, 23.79], [-2.9, 1.41, 24.54], [-1.45, 1.37, 25.52], [-1.45, 4.23, 25.67], [0.0, 4.21, 26.66], [-1.45, 1.4, 27.38], [0.0, 2.63, 27.47], [-5.8, 0.16, 27.51], [-4.35, 1.14, 6.53], [-4.35, 4.31, 6.55], [-5.81, 5.53, 6.79], [-4.35, 2.72, 7.37], [-5.81, 2.7, 8.38], [-5.8, 5.56, 8.61], [-4.35, 5.52, 9.57], [-5.8, 2.8, 10.27], [-4.35, 3.97, 10.36], [-4.35, 1.45, 10.46], [-5.81, 2.64, 12.21], [-2.9, 0.11, 12.34], [-4.35, 1.28, 12.38], [0.0, 4.16, 13.15], [-4.35, 4.11, 14.13], [-4.35, 1.41, 14.24], [0.0, 1.36, 15.22], [-4.35, 4.23, 15.99], [0.0, 5.41, 16.03], [-2.9, 2.88, 16.16], [-4.35, 4.06, 17.91], [-4.35, 1.53, 18.04], [0.0, 2.71, 18.08], [-4.35, 5.59, 18.85], [0.0, 5.54, 19.83], [0.0, 2.83, 19.94], [-4.35, 2.78, 20.92], [0.0, 0.05, 21.69], [-4.35, 1.23, 21.73], [-4.35, 4.31, 21.86], [-0.0, 5.48, 23.62], [-2.9, 2.96, 23.74], [-4.35, 4.13, 23.79], [-0.0, 1.41, 24.54], [-4.35, 1.37, 25.5], [-4.35, 4.23, 25.67], [-2.9, 4.21, 26.66], [-4.35, 1.4, 27.34], [-2.91, 2.64, 27.48], [-2.91, 0.16, 27.51], [-1.02, 1.23, 39.6], [-3.93, 1.23, 39.57], [-2.48, 2.63, 37.67], [-2.48, 5.43, 37.67], [-1.03, 1.22, 35.71], [-3.93, 1.22, 35.67], [-2.49, 2.62, 33.77], [-2.47, 5.42, 33.76], [-1.02, 1.25, 31.85], [-3.91, 1.21, 31.71], [-2.38, 2.61, 29.88], [-2.44, 5.42, 29.91], [-3.93, 4.03, 39.6], [-1.02, 4.03, 39.57], [-5.38, 5.43, 37.67], [-5.38, 2.63, 37.67], [-3.93, 4.03, 35.71], [-1.03, 4.03, 35.67], [-5.38, 5.44, 33.76], [-5.39, 2.63, 33.77], [-3.94, 4.01, 31.84], [-1.02, 4.03, 31.73], [-5.37, 5.38, 29.91], [-5.29, 2.57, 29.88]], "largest_force_eV_per_A": 0.07}, "run_times": ["structure search with the learned potential PET-MAD and D3 (104 atoms): 302 s on 16 vCPUs (AMD EPYC).", "r²SCAN+rVV10 potentials and edges of a bulk crystal in our DFT code (10 atoms): 5 s on 16 vCPUs (Intel Xeon).", "HSE06 band edges of a bulk crystal in our DFT code (10 atoms): 27 s on 16 vCPUs (Intel Xeon).", "r²SCAN+rVV10 relaxation of a slab in our DFT code, 5 runs (24 to 104 atoms): 23 to 679 s each on 16 vCPUs (AMD EPYC).", "r²SCAN+rVV10 single point of a slab in our DFT code, 5 runs (24 to 104 atoms): 14 to 259 s each on 16 vCPUs (AMD EPYC, Intel Xeon)."]}